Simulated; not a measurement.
{"series": "Local modes of C_O–N_O(-1) across hosts", "what_changes": "the host", "about": "These values are gathered from the members' own records, and the series may have further members that aren't given here. A pair of members is compared in the methods that have both. The methods disagree on it if two put it in opposite orders, each by more than any stated margin, and it's otherwise too close to tell if one is within that margin. Signs are counted likewise. A percentage is null where the mean size is within the margin. Agreement between methods doesn't show that they're right.", "quantities": [{"quantity": "the harmonic wavenumber of the highest local vibrational mode of the defect's light atoms and their neighbours, in cm⁻¹", "methods_and_checks": ["Plane-wave PAW DFT in VASP, by finite displacements, in cells of 64 to 224 sites. Each method relaxes the defect itself, on one fixed lattice. A mode counts as local only outside the host's phonon bands, so a defect with none may still vibrate faster than one whose mode lies in a gap between them. Another method's value is for the mode that is highest in r²SCAN, though it may not be that method's own highest. It's r²SCAN's value times their ratio, which may be from a smaller cell or fewer k-points. A small v is a vacancy. For modes of heavier atoms, r²SCAN passed a check against 45 measured lines in semiconductors, with none in an oxide. It found no mode for one. Its harmonic values of the rest were 2.0% off on average and 9% at worst, and its changes between defects in one host were 8% off, with the right sign in 269 of the 270 that were over 3%. HSE06 was about 2% off, and PBEsol and RPBE 3 to 4% too low."], "members": [{"member": "Hf₀.₅Zr₀.₅O₂ in hafnia's polar orthorhombic form, with Hf and Zr in alternate (001) planes", "note": "In r²SCAN it lies 8% above the host's phonon bands. The light atom with the largest share is C (56%), which is nearest to N at 1.51 Å and Zr at 2.21 Å.", "r²SCAN": 844.0, "HSE06": 874.0, "PBEsol": 875.0, "RPBE": 843.0}, {"member": "polar orthorhombic HfO₂", "note": "In r²SCAN it lies 2% above the host's phonon bands, but so near them that the longest longitudinal optical waves, which the cell lacks, may reach it. The light atom with the largest share is C (43%), which is nearest to N at 1.62 Å and Hf at 2.16 Å.", "r²SCAN": 800.0, "HSE06": 805.0, "PBEsol": 784.0, "RPBE": 797.0}, {"member": "α-Al₂O₃", "note": "In r²SCAN it lies 13% above the host's phonon bands. The light atom with the largest share is C (76%), which is nearest to N at 1.86 Å and Al at 1.89 Å.", "r²SCAN": 992.0, "HSE06": 994.0, "PBEsol": 982.0, "RPBE": 990.0}, {"member": "β-Ga₂O₃", "note": "In r²SCAN it lies 3% above the host's phonon bands, but so near them that the longest longitudinal optical waves, which the cell lacks, may reach it. The light atom with the largest share is C (76%), which is nearest to N at 1.56 Å and Ga at 1.93 Å.", "r²SCAN": 836.0, "HSE06": 834.0, "PBEsol": 809.0, "RPBE": 820.0}], "agreement": {"margin": 10.0, "all methods": {"on_each_member's_sign": {"agree": 4, "disagree": 0}, "on_each_pair's_order": {"agree": 5, "disagree": 0, "too_close_to_tell": 1}}, "HSE06 against r²SCAN": {"on_each_member's_sign": {"agree": 4, "disagree": 0}, "on_each_pair's_order": {"agree": 5, "disagree": 0, "too_close_to_tell": 1}, "mean_difference": 8.75, "mean_absolute_difference_as_percent_of_the_mean_size": 1.1, "mean_absolute_difference_in_changes_between_members_as_percent_of_their_mean_size": 17.0}, "PBEsol against r²SCAN": {"on_each_member's_sign": {"agree": 4, "disagree": 0}, "on_each_pair's_order": {"agree": 5, "disagree": 0, "too_close_to_tell": 1}, "mean_difference": -5.5, "mean_absolute_difference_as_percent_of_the_mean_size": 2.4, "mean_absolute_difference_in_changes_between_members_as_percent_of_their_mean_size": 30.8}, "RPBE against r²SCAN": {"on_each_member's_sign": {"agree": 4, "disagree": 0}, "on_each_pair's_order": {"agree": 5, "disagree": 0, "too_close_to_tell": 1}, "mean_difference": -5.5, "mean_absolute_difference_as_percent_of_the_mean_size": 0.6, "mean_absolute_difference_in_changes_between_members_as_percent_of_their_mean_size": 7.9}}}]}